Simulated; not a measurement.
{"property": "nucleation of a metal on a surface: a small cluster", "metal": "Co", "atoms": 2, "substrate": "bare GaAs(110)", "series": ["Co clusters on bare GaAs(110), by the number of atoms", "Clusters of 2 atoms on bare GaAs(110), by the metal", "Clusters of 2 Co atoms, by the substrate"], "slab": "The slab was cut from the bulk crystal, with 5 atomic layers and a bare, relaxed back. The lowest 2 are held. Its cell has 60 atoms.", "method": "Plane-wave PAW DFT, with a dipole correction, a 2×2 k-mesh shifted off Γ and 0.03 eV of Gaussian smearing, from which the energies are extrapolated to none. r²SCAN+rVV10 (cutoff 510 eV) chose the structures. PBEsol (420 eV) and rev-vdW-DF2 (420 eV) relaxed those again wherever they give a value, with no wider search. All are on r²SCAN+rVV10's lattice. HSE06+D3(BJ) (420 eV) gives single points on r²SCAN+rVV10's structures. In the DFT code each final energy had a search for lower electronic states with collinear spins, which doesn't try every magnetic order. There is no spin–orbit, zero-point or thermal term, and no vibrations were calculated. The free atom is in each method's lowest state, which needn't be the real atom's.", "search": "The learned potentials PET-MAD-S v1.6.0 and PET-OMat-S v1.0.0 (with D3) and a third one relaxed 430 random, grown and altered starts, and any that split or came within 4.3 Å of its periodic image was dropped. r²SCAN+rVV10 at 450 eV on a 1×1 k-mesh shifted off Γ began to relax 8 of their low structures, and went on with 4, of which 1 had the full settings. A potential also chose some of the relaxations' steps, but every structure here ends on DFT's own forces (at most 0.06 eV/Å, or 0.08 in the other relaxed methods).", "definitions": "On the learned potentials most of this metal's clusters break bonds of this surface, so flat and heaped ones aren't compared. The energies are of the lowest structure that was met by relaxing clusters onto the surface, and include any reaction, so the binding against free atoms is only a lower bound. A positive binding is a gain.", "known_errors": "This method missed our own marks against measurements. In r²SCAN+rVV10, dimers' binding on metals had a median error of 47% (0.09 eV; always guessing the measured median gives 34%), too strong in 6 of 14, with the right sign in 10 of 11 changes over 0.1 eV. Lone atoms' binding, nearly all on metals, had a median error of 26% (0.53 eV; always guessing the measured median gives 15%), too strong in 21 of 26, with the right sign in 48 of 62 changes over 0.1 eV. Whether the flat cluster of six is the lower gave the observed wetting in 50 of 59 pairs, and wrongly said 'wets' in 9 and 'does not wet' in 0, while guessing that metals alone are wetted gets 50. No nitride, silica or passivated face was among these. A search of twice the effort from another seed, on 5 random pairs of this sort, ended over 0.1 eV lower for 3 of 10 structures and as much higher for 1 (by at most 0.6 eV, or 4% of that one's binding against free atoms).", "doubts": ["Some of these results are doubtful; see the notes after them."], "energies_eV": {"binding per atom, against lone adatoms": {"r²SCAN+rVV10": 0.36, "rev-vdW-DF2": 0.51, "HSE06+D3(BJ)": 0.44}, "energy per atom over the bulk metal": {"r²SCAN+rVV10": 1.43, "PBEsol": 1.34, "rev-vdW-DF2": 1.31}, "binding per atom, against free atoms": {"r²SCAN+rVV10": 3.46, "PBEsol": 4.48, "rev-vdW-DF2": 3.86, "HSE06+D3(BJ)": 2.77}}, "agreement_on_the_sign": {"binding per atom, against lone adatoms": "all 3 methods agree"}, "structures_in_r²SCAN+rVV10": {"surface_cell_ang": [[11.98, 0.0], [0.0, 11.3]], "lowest": {"shape": "a line", "distances_between_neighbours_ang": [2.48], "each_atom's_nearest_in_the_slab_ang": ["Ga 2.48, As 2.55, As 2.61, Ga 2.66, Ga 2.67, As 2.72", "Ga 2.36, As 2.37, As 2.38, As 2.40"], "heights_over_the_clean_slab's_highest_atom_but_H_ang": [-0.6, -0.65], "slab_bonds_parted": {"As–Ga": 2}, "largest_move_of_a_slab_atom_but_H_ang": 2.39, "bader_charge_e": 0.53, "atoms'_Hirshfeld_moments_muB": [1.8, 1.9], "moment_of_the_cell_muB": 4.0, "highest_filled_and_lowest_empty_level_on_the_mesh_from_the_vacuum_eV": [-5.01, -3.89], "binding_within_the_cluster_lifted_off_and_frozen_eV": 1.79, "binding_of_that_frozen_cluster_to_the_slab_eV": 5.13, "distance_to_its_periodic_image_ang": 9.9, "atoms_from_its_middle_ang": ["Co 0.97 -0.78 0.02", "Co -0.97 0.78 -0.02"], "nearest_slab_atoms_ang": ["Ga -1.25 -1.03 1.48", "As -2.90 1.92 0.71", "As 1.09 1.74 0.69", "As -0.95 -0.99 -1.64", "Ga 1.03 -2.50 -1.76", "Ga 3.16 0.73 0.00", "As 3.08 -1.06 -1.67", "As 1.10 -3.48 0.54", "Ga -2.88 3.12 -1.43", "Ga 1.07 3.07 -1.43"]}}, "states_in_HSE06+D3(BJ)": {"lowest": {"moment_of_the_cell_muB": 4.0, "highest_filled_and_lowest_empty_level_on_the_mesh_from_the_vacuum_eV": [-5.22, -3.57]}, "clean slab": {"band_edges_from_the_vacuum_on_a_2x2_mesh_through_Gamma_eV": [-5.33, -4.0]}}, "lone_adatom": {"binding_against_the_free_atom_eV": {"r²SCAN+rVV10": 3.09, "rev-vdW-DF2": 3.35, "HSE06+D3(BJ)": 2.33}, "in_r²SCAN+rVV10": {"each_atom's_nearest_in_the_slab_ang": ["Ga 2.38, Ga 2.49, Ga 2.60, As 2.63, As 2.67, As 2.69"], "heights_over_the_clean_slab's_highest_atom_but_H_ang": [-0.56], "largest_move_of_a_slab_atom_but_H_ang": 0.55, "bader_charge_e": 0.28, "atoms'_Hirshfeld_moments_muB": [1.5], "moment_of_the_cell_muB": 1.0, "highest_filled_and_lowest_empty_level_on_the_mesh_from_the_vacuum_eV": [-4.85, -3.85]}}, "free_atom's_unpaired_electrons": {"r²SCAN+rVV10": 3.0, "PBEsol": 3.0, "rev-vdW-DF2": 3.0, "HSE06+D3(BJ)": 3.0}, "bulk_metal_cohesive_energy_eV": {"r²SCAN+rVV10": 4.89, "PBEsol": 5.82, "rev-vdW-DF2": 5.17}, "fcc_Co_over_the_hcp_that_is_the_reference_eV": {"r²SCAN+rVV10": -0.04, "PBEsol": 0.02, "rev-vdW-DF2": 0.02}, "clean_slab_in_r²SCAN+rVV10": {"band_edges_from_the_vacuum_on_a_2x2_mesh_through_Gamma_eV": [-5.17, -4.16]}, "notes_on_the_results": {"doubts": ["An atom of the lowest cluster lies 0.7 Å below the slab's highest atom but H, and so in the surface or a hollow of it.", "On the learned potentials, bonds of the slab parted under 66% of the clusters of four that were let down on it. Such structures are many, so a lower one may well have been missed, for the lone adatom too.", "The program questioned the state or energy of the lowest cluster in HSE06+D3(BJ) (dispersion_reference_change)."]}, "run_times": ["relaxations with a learned potential, and not DFT, 3 runs (61 to 62 atoms): 5 to 10 s each on one shared H100.", "search for a cluster's structures on the learned potential PET-MAD-S v1.6.0, 2 runs (61 to 62 atoms): 271 to 389 s each on 8 vCPUs (Intel Xeon).", "search for a cluster's structures on the learned potential PET-OMat-S v1.0.0, 2 runs (61 to 62 atoms): 192 to 292 s each on 8 vCPUs (Intel Xeon).", "r²SCAN+rVV10 points of a first look at a cluster, in the DFT code, 11 runs (61 to 62 atoms): 226 to 598 s each on 8 vCPUs (AMD EPYC, AMD EPYC 9755, Intel Xeon).", "r²SCAN+rVV10 points of a first look at a cluster (first steps chosen on PET-MAD-S v1.6.0, corrected to them), in the DFT code, 3 runs (61 to 62 atoms): 140 to 674 s each on 8 vCPUs (AMD EPYC, Intel Xeon).", "r²SCAN+rVV10 points of a first look at a cluster (first steps chosen on PET-OMat-S v1.0.0, corrected to them), in the DFT code, 2 runs (61 to 62 atoms): 162 to 509 s each on 8 vCPUs (AMD EPYC, Intel Xeon).", "r²SCAN+rVV10 points that relax a cluster (first steps chosen on PET-OMat-S v1.0.0, corrected to them), in the DFT code, 2 runs (61 to 62 atoms): 173 to 376 s each on 8 vCPUs (AMD EPYC).", "r²SCAN+rVV10 points that relax a cluster, in the DFT code, 3 runs (61 to 62 atoms): 293 to 351 s each on 8 vCPUs (AMD EPYC 9755, Intel Xeon).", "r²SCAN+rVV10 points that relax a cluster (first steps chosen on PET-MAD-S v1.6.0, corrected to them), in the DFT code, 2 runs (61 to 62 atoms): 282 to 375 s each on 8 vCPUs (AMD EPYC, AMD EPYC 9755).", "r²SCAN+rVV10 points that relax a cluster, with the search for lower states (first steps chosen on PET-OMat-S v1.0.0, corrected to them), in the DFT code, 2 runs (61 to 62 atoms): 426 to 2,216 s each on 16 vCPUs (AMD EPYC).", "PBEsol points that relax a cluster, with the search for lower states (first steps chosen on PET-OMat-S v1.0.0, corrected to them), in the DFT code, 2 runs (61 to 62 atoms): 217 to 696 s each on 16 vCPUs (AMD EPYC, Intel Xeon).", "rev-vdW-DF2 points that relax a cluster, with the search for lower states (first steps chosen on PET-OMat-S v1.0.0, corrected to them), in the DFT code, 2 runs (61 to 62 atoms): 308 to 313 s each on 16 vCPUs (AMD EPYC, Intel Xeon).", "HSE06+D3(BJ) single point of a cluster on its slab, with the search for lower states, in the DFT code, 2 runs (61 to 62 atoms): 2,426 to 3,306 s each on 32 vCPUs (AMD EPYC 9755).", "r²SCAN+rVV10 single points of a cluster lifted off its slab, with the search for lower states, in the DFT code (2 atoms): 663 s on 8 vCPUs (AMD EPYC 9755).", "r²SCAN+rVV10 relaxation of a clean slab (60 atoms): 111 s on 16 vCPUs (AMD EPYC).", "test of whether clusters break a slab's bonds, on the learned potential PET-MAD-S v1.6.0 (64 atoms): 210 s on 4 vCPUs (AMD EPYC).", "test of whether clusters break a slab's bonds, on the learned potential PET-OMat-S v1.0.0 (64 atoms): 144 s on 4 vCPUs (AMD EPYC).", "drawing of a cluster's random starts, 5 runs (61 to 63 atoms): 2 to 3 s each on 4 vCPUs (AMD EPYC).", "r²SCAN+rVV10 points that relax a cluster, with the search for lower states, in the DFT code (61 atoms): 1,845 s on 16 vCPUs (Intel Xeon).", "PBEsol relaxation of a clean slab, 2 runs (60 atoms): 14 to 120 s each on 16 vCPUs (AMD EPYC).", "rev-vdW-DF2 relaxation of a clean slab, 2 runs (60 atoms): 21 to 249 s each on 16 vCPUs (AMD EPYC, Intel Xeon).", "r²SCAN+rVV10 single point of a clean slab, with the search for lower states, in the DFT code (60 atoms): 302 s on 16 vCPUs (Intel Xeon Platinum 8488C).", "r²SCAN+rVV10 states of a free atom in the DFT code (1 atoms): 152 s on 8 vCPUs (AMD EPYC).", "r²SCAN+rVV10 relaxation of a bulk metal in the DFT code, 2 runs (1 to 2 atoms): 13 to 14 s each on 8 vCPUs (AMD EPYC).", "r²SCAN+rVV10 single point of a clean slab, for its band edges, in the DFT code (60 atoms): 9 s on one H200.", "PBEsol single point of a clean slab, with the search for lower states, in the DFT code (60 atoms): 54 s on 16 vCPUs (AMD EPYC).", "PBEsol states of a free atom in the DFT code (1 atoms): 26 s on 8 vCPUs (AMD EPYC).", "PBEsol relaxation of a bulk metal in the DFT code, 2 runs (1 to 2 atoms): 9 to 10 s each on 8 vCPUs (AMD EPYC).", "rev-vdW-DF2 single point of a clean slab, with the search for lower states, in the DFT code (60 atoms): 70 s on 16 vCPUs (AMD EPYC).", "rev-vdW-DF2 states of a free atom in the DFT code (1 atoms): 109 s on 8 vCPUs (AMD EPYC).", "rev-vdW-DF2 relaxation of a bulk metal in the DFT code, 2 runs (1 to 2 atoms): 8 to 12 s each on 8 vCPUs (AMD EPYC).", "HSE06+D3(BJ) single point of a clean slab, with the search for lower states, in the DFT code (60 atoms): 43 s on one H200.", "HSE06+D3(BJ) states of a free atom in the DFT code (1 atoms): 49 s on 8 vCPUs (AMD EPYC).", "HSE06+D3(BJ) single point of a clean slab, for its band edges, in the DFT code (60 atoms): 15 s on one H200."]}